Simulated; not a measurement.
{"material": "Pna2₁ BeSiN₂(010) on Pnma PbBr₂(100)", "family": "junctions of semiconductors and insulators", "design": {"substrate": "PbBr2", "film": "BeSiN2", "fit": 1}, "method": "One abrupt interface between two stoichiometric slabs in vacuum, at 0 K, with the film strained to the substrate. Indices are on the axes of each space group's standard setting. Each crystal was relaxed beforehand in r²SCAN+rVV10 in VASP. The learned potential PET-MAD ranked its faces and endings, and with D3 chose the arrangement, and but for magnetic metals and some other magnets set the film's thinning and inner displacements and each slab's far face, which DFT holds as they are. r²SCAN+rVV10 in our DFT code (PAW, 480 eV, dipole correction) relaxed up to 6 Å on each side of the interface, and the same atoms of each slab alone, for up to three pairs of endings. The values are those of the pair with the highest work of separation less the cost of its two cuts, which is the potential's less what the bare slabs gain in DFT. Band edges are those of the unstrained bulk crystals in HSE06, plus any spin–orbit shift, lined up by the atoms' potentials in each slab's middle, and followed to the interface along any field there. The spin–orbit shifts of PbBr₂ are HSE06's own, on that build. They're how far the whole zone's edges move, against the mean potential, when the coupling is turned on.", "check_against_measurements": {"summary": "The valence offsets were compared with published measurements on 103 pairs, whatever face was measured, and the conduction offsets on 40, many of them derived from measured gaps. They were 0.91 and 0.93 eV off (root mean square). Half of the valence offsets were within 0.38 eV, but 19 missed by over 1 eV, and the worst by 3.9 eV. Sorted afterwards, those with a face that is said to be made neutral by a partly filled plane, or with a warning of a field, did no better than predicting no change, and those with a gap of over 6 eV were about 1.2 eV off. The work and the dipole are unchecked. About a fifth of the library was added after this comparison: most of its magnets, ordered alloys and semimetals, every crystal of over 24 atoms, and those with Pr, Nd or a noble gas.", "properties": {"valence offset": {"bar": "missed, with a mean error in a change of 0.92 eV, against a bar of 0.35 and 1.76 for predicting no change", "least_change_taken_as_resolved": "0.95 eV"}, "conduction offset": {"bar": "missed, with a mean error in a change of 0.70 eV, against a bar of 0.35 and 1.42 for predicting no change", "least_change_taken_as_resolved": "0.95 eV"}}}, "warnings": ["Nothing tests how far the two crystals would react in time, or whether this interface could be grown. Other faces, endings or oxygen contents can give very different values."], "caution": "Some of these results are doubtful; see the notes after them.", "substrate": {"formula": "PbBr2", "space_group": "Pnma", "lattice_lengths_A": [8.011, 4.732, 9.574], "face": "(100)", "cells_in_the_ending": 1, "outer_planes_before_relaxing": "Br, Pb at 1.0 Å, Br₂ at 2.9 Å (the cut goes through a plane of Pb₂, and leaves it partly filled, with Pb)", "on_the_relaxed_bare_face": "each element's outermost atom lies at a depth of 0.0 Å for Br and 1.5 Å for Pb", "hse06_gap_eV": 3.39, "r2scan_rvv10_gap_without_spin_orbit_coupling_eV": 3.55, "spin_orbit_coupling_included": true, "bare_ionisation_energy_eV": 7.51, "bare_electron_affinity_eV": 4.11}, "film": {"formula": "BeSiN2", "space_group": "Pna2_1", "lattice_lengths_A": [4.969, 5.739, 4.672], "face": "(010)", "cells_in_the_ending": 1, "outer_planes_before_relaxing": "BeSiN₂, BeSiN₂ at 1.5 Å, BeSiN₂ at 2.9 Å", "on_the_relaxed_bare_face": "each element's outermost atom lies at a depth of 0.0 Å for N, 0.2 Å for Si and 0.2 Å for Be", "note": "The lattice lengths are the unstrained crystal's, and the bare levels the strained film's.", "hse06_gap_eV": 6.5, "r2scan_rvv10_gap_without_spin_orbit_coupling_eV": 5.76, "spin_orbit_coupling_included": false, "bare_ionisation_energy_eV": 7.58, "bare_electron_affinity_eV": 1.08}, "fit": "2 cells of BeSiN₂(010) on 1 of PbBr₂(100), with [001] along [010], in 45.3 Å² and 126 atoms; the film is strained by +1.3% and −3.7% in the plane and +1.0% along its normal", "values": {"valence_offset_eV": -0.21, "conduction_offset_eV": 2.9, "work_of_separation_J_per_m2": 0.55, "shortest_distance_across_A": 2.36, "interface_dipole_eV": -0.14, "alignment": "straddling (type I), with the lower conduction edge in PbBr₂ and the higher valence edge in PbBr₂"}, "standard_errors": {"work_of_separation_J_per_m2": 0.05, "valence_offset_eV": 0.16, "conduction_offset_eV": 0.16, "interface_dipole_eV": 0.23, "shortest_distance_across_A": 0.01}, "definitions": {"valence_offset_eV": "The film's valence edge less the substrate's.", "conduction_offset_eV": "The film's conduction edge less the substrate's.", "work_of_separation_J_per_m2": "The energy to part the interface into two relaxed slabs, with the film still strained.", "shortest_distance_across_A": "The shortest distance between an atom of the substrate and one of the film.", "interface_dipole_eV": "How far joining raises the film's levels against the substrate's, from where a common vacuum level puts them.", "standard_errors": "Rough allowances for tied endings, a field in a slab, charge in r²SCAN's bands or a semimetal's gap on the k-mesh. They aren't statistical, and leave out the method's own error."}, "search": ["the learned potential PET-MAD, with D3's dispersion, relaxed 64 placings of 4 pairs of endings, and has a work of separation of 0.53 J/m² for this one", "PbBr₂ ends, before relaxing and in one cell of its face, in Br, Pb at 1.0 Å, Br₂ at 2.9 Å (the cut goes through a plane of Pb₂, and leaves it partly filled, with Pb)", "BeSiN₂ ends, before relaxing and in one cell of its face, in BeSiN₂, BeSiN₂ at 1.5 Å, BeSiN₂ at 2.9 Å"], "other_endings": ["in the same DFT with BeSiN₂ ending in another arrangement of the same planes, which ranks 0.02 J/m² behind: valence offset +0.10 eV, conduction offset +3.21 eV, dipole +0.32 eV and work of separation 0.44 J/m², with a bare ionisation energy of 7.72 eV for BeSiN₂ and Si–Br nearest across (its joined cell's furthest atom, of Br, moved 1.34 Å; less sure, for a rearranged joined cell)", "in the same DFT with PbBr₂ ending in Br, Br at 1.3 Å, Pb₂ at 2.1 Å (the cut goes through a plane of Br₂, and leaves it partly filled, with Br) and BeSiN₂ ending in another arrangement of the same planes, which ranks 0.15 J/m² behind: valence offset +1.09 eV, conduction offset +4.20 eV, dipole +0.94 eV and work of separation 0.34 J/m², with a bare ionisation energy of 7.88 eV for PbBr₂, a bare ionisation energy of 7.72 eV for BeSiN₂ and Si–Br nearest across (its joined cell's furthest atom, of Pb, moved 0.58 Å)", "another pair of endings ties with the first, in this ranking or in the potential's alone, so its values could have come first"], "bonding": "shortest distance across 2.36 Å (Si–Br, the film's atom first); contacts within 1.17 times their covalent radii and 0.7 Å of both atoms' shortest: Si–Br 2.2 per nm² at 2.36 Å", "structure": {"cell_A": [[4.732, 0.0, 0.0], [0.0, 9.574, 0.0], [0.0, 0.0, 53.76]], "symbols": "Br Pb Br Br Br Pb Pb Br Br Br Br Pb Pb Br Br Br Br Pb Pb Br Br Br Br Pb Pb Br Br Br Pb Br N Si Be N N Be Si N N Si Be N N Be Si N N Si Be N N Be Si N N Si Be N N Be Si N N Si Be N N Be Si N N Si Be N N Be Si N N Si Be N N Be Si N N Si Be N N Be Si N N Si Be N N Be Si N N Si Be N N Be Si N N Si Be N N Be Si N N Si Be N N Be Si N", "substrate_atoms": 30, "positions_from_the_learned_potential_A": [[1.18, 4.79, 6.97], [3.55, 3.89, 8.46], [3.55, 6.2, 10.03], [1.19, 3.03, 10.49], [1.18, 8.89, 11.24], [1.18, 5.58, 12.08], [3.54, 0.78, 12.44], [3.55, 4.05, 13.16], [3.55, 8.02, 14.15], [1.18, 1.55, 14.43], [1.18, 5.54, 15.43], [1.18, 8.7, 16.16], [3.55, 3.92, 16.42], [3.55, 0.75, 17.16], [3.55, 6.34, 18.15], [1.18, 3.23, 18.44], [1.18, 8.82, 19.43], [1.18, 5.66, 20.17], [3.55, 0.87, 20.42], [3.55, 4.04, 21.16], [3.55, 8.02, 22.16], [1.18, 1.55, 22.44], [1.18, 5.57, 23.47], [1.17, 8.76, 24.15], [3.54, 3.93, 24.43], [3.54, 0.47, 25.44], [3.54, 6.19, 26.39], [1.17, 3.05, 26.22], [1.12, 5.06, 28.26], [3.59, 3.26, 28.87], [3.71, 8.21, 46.79], [0.58, 8.04, 46.57], [3.0, 6.78, 46.56], [1.39, 6.59, 46.72], [1.34, 8.98, 45.36], [3.12, 9.01, 45.42], [0.74, 1.0, 45.34], [3.72, 1.06, 45.32], [1.35, 6.55, 43.89], [3.11, 6.61, 43.87], [0.74, 8.18, 43.84], [3.69, 8.21, 43.86], [3.69, 1.03, 42.45], [0.75, 1.01, 42.44], [3.11, 9.0, 42.43], [1.35, 8.95, 42.42], [3.72, 8.23, 41.01], [0.74, 8.18, 41.0], [3.12, 6.59, 40.98], [1.33, 6.57, 40.97], [1.32, 8.96, 39.56], [3.12, 8.99, 39.55], [0.74, 1.0, 39.53], [3.72, 1.04, 39.52], [1.35, 6.55, 38.11], [3.11, 6.6, 38.1], [0.75, 8.19, 38.09], [3.69, 8.21, 38.08], [3.69, 1.03, 36.66], [0.75, 1.01, 36.65], [3.11, 9.0, 36.64], [1.35, 8.95, 36.63], [3.72, 8.22, 35.22], [0.74, 8.18, 35.21], [3.12, 6.58, 35.21], [1.32, 6.57, 35.21], [1.33, 8.96, 33.78], [3.11, 8.98, 33.81], [0.74, 1.0, 33.76], [3.72, 1.05, 33.75], [1.36, 6.55, 32.37], [3.11, 6.57, 32.31], [0.75, 8.15, 32.25], [3.7, 8.17, 32.31], [3.77, 0.96, 30.95], [0.64, 0.77, 31.09], [2.95, 9.1, 31.11], [1.35, 8.92, 30.85], [3.71, 3.42, 46.79], [0.58, 3.25, 46.57], [3.0, 2.0, 46.56], [1.39, 1.8, 46.72], [1.34, 4.19, 45.36], [3.12, 4.22, 45.42], [0.74, 5.78, 45.34], [3.72, 5.84, 45.32], [1.35, 1.76, 43.89], [3.11, 1.82, 43.87], [0.74, 3.39, 43.84], [3.69, 3.43, 43.86], [3.69, 5.82, 42.45], [0.75, 5.79, 42.44], [3.11, 4.21, 42.43], [1.35, 4.16, 42.42], [3.72, 3.44, 41.01], [0.74, 3.39, 41.0], [3.12, 1.8, 40.98], [1.33, 1.78, 40.97], [1.32, 4.17, 39.56], [3.12, 4.2, 39.55], [0.74, 5.78, 39.53], [3.72, 5.83, 39.52], [1.35, 1.77, 38.11], [3.11, 1.82, 38.1], [0.75, 3.4, 38.09], [3.69, 3.43, 38.08], [3.69, 5.82, 36.66], [0.75, 5.79, 36.65], [3.11, 4.21, 36.64], [1.35, 4.16, 36.63], [3.72, 3.43, 35.22], [0.74, 3.39, 35.21], [3.12, 1.8, 35.21], [1.33, 1.78, 35.19], [1.32, 4.16, 33.77], [3.11, 4.19, 33.77], [0.74, 5.77, 33.8], [3.72, 5.82, 33.76], [1.36, 1.76, 32.31], [3.12, 1.81, 32.3], [0.75, 3.39, 32.2], [3.7, 3.41, 32.25], [3.76, 5.8, 30.91], [0.63, 5.62, 31.21], [3.03, 4.27, 30.9], [1.36, 4.26, 30.82]], "relaxed_positions_A": [[1.18, 4.79, 6.97], [3.55, 3.89, 8.46], [3.55, 6.2, 10.03], [1.19, 3.03, 10.49], [1.18, 8.89, 11.24], [1.18, 5.58, 12.08], [3.54, 0.78, 12.44], [3.55, 4.05, 13.16], [3.55, 8.02, 14.15], [1.18, 1.55, 14.43], [1.18, 5.54, 15.43], [1.18, 8.7, 16.16], [3.55, 3.92, 16.42], [3.55, 0.75, 17.16], [3.55, 6.34, 18.15], [1.18, 3.23, 18.44], [1.18, 8.82, 19.43], [1.18, 5.66, 20.17], [3.55, 0.87, 20.42], [3.55, 4.04, 21.16], [3.55, 8.02, 22.16], [1.18, 1.55, 22.44], [1.18, 5.57, 23.46], [1.17, 8.74, 24.14], [3.54, 3.91, 24.43], [3.54, 0.47, 25.42], [3.54, 6.18, 26.36], [1.17, 3.04, 26.21], [1.11, 5.05, 28.25], [3.59, 3.25, 28.84], [3.71, 8.21, 46.81], [0.58, 8.04, 46.59], [3.01, 6.78, 46.58], [1.39, 6.59, 46.74], [1.34, 8.98, 45.38], [3.12, 9.01, 45.43], [0.75, 1.0, 45.36], [3.73, 1.06, 45.33], [1.35, 6.55, 43.91], [3.11, 6.61, 43.89], [0.74, 8.18, 43.86], [3.69, 8.22, 43.88], [3.69, 1.03, 42.47], [0.75, 1.01, 42.46], [3.11, 9.0, 42.45], [1.36, 8.95, 42.44], [3.72, 8.23, 41.03], [0.74, 8.18, 41.02], [3.12, 6.59, 41.0], [1.33, 6.57, 40.99], [1.32, 8.96, 39.58], [3.12, 8.99, 39.57], [0.74, 1.0, 39.55], [3.72, 1.05, 39.54], [1.36, 6.55, 38.13], [3.11, 6.6, 38.12], [0.75, 8.19, 38.11], [3.69, 8.21, 38.09], [3.69, 1.03, 36.68], [0.75, 1.01, 36.67], [3.11, 9.0, 36.66], [1.36, 8.95, 36.65], [3.72, 8.22, 35.23], [0.75, 8.18, 35.22], [3.12, 6.59, 35.21], [1.33, 6.57, 35.21], [1.33, 8.96, 33.78], [3.11, 8.99, 33.8], [0.75, 1.0, 33.76], [3.72, 1.05, 33.76], [1.36, 6.55, 32.37], [3.11, 6.57, 32.31], [0.75, 8.15, 32.24], [3.71, 8.17, 32.3], [3.76, 0.96, 30.94], [0.65, 0.79, 31.08], [2.96, 9.09, 31.08], [1.35, 8.93, 30.85], [3.71, 3.42, 46.81], [0.58, 3.25, 46.59], [3.01, 2.0, 46.58], [1.39, 1.8, 46.74], [1.34, 4.19, 45.38], [3.12, 4.22, 45.43], [0.75, 5.78, 45.36], [3.73, 5.84, 45.33], [1.35, 1.76, 43.91], [3.11, 1.82, 43.89], [0.74, 3.39, 43.86], [3.69, 3.43, 43.88], [3.69, 5.82, 42.47], [0.75, 5.8, 42.46], [3.11, 4.21, 42.45], [1.36, 4.16, 42.44], [3.72, 3.44, 41.03], [0.74, 3.39, 41.02], [3.12, 1.8, 41.0], [1.33, 1.78, 40.99], [1.32, 4.17, 39.58], [3.12, 4.2, 39.57], [0.74, 5.78, 39.55], [3.72, 5.83, 39.54], [1.36, 1.77, 38.13], [3.11, 1.82, 38.12], [0.75, 3.4, 38.11], [3.69, 3.43, 38.09], [3.69, 5.82, 36.68], [0.75, 5.8, 36.67], [3.11, 4.21, 36.66], [1.36, 4.16, 36.65], [3.72, 3.43, 35.23], [0.75, 3.39, 35.22], [3.12, 1.81, 35.21], [1.33, 1.78, 35.2], [1.33, 4.16, 33.77], [3.11, 4.19, 33.77], [0.74, 5.78, 33.79], [3.72, 5.82, 33.76], [1.36, 1.76, 32.31], [3.12, 1.81, 32.3], [0.75, 3.39, 32.2], [3.7, 3.41, 32.24], [3.76, 5.8, 30.91], [0.64, 5.63, 31.18], [3.03, 4.27, 30.89], [1.36, 4.25, 30.81]], "largest_force_eV_per_A": 0.049}, "notes_on_the_results": {"warnings": ["PbBr₂'s bare levels, and so the dipole, are those of its partly filled plane, and may be far from a real surface's. So may the line-up, where the crystals hardly bond.", "The comparison with measurements had no search of the whole zone, and took every spin–orbit shift from r²SCAN, so it doesn't test how the edges of PbBr₂ are found here."]}, "run_times": ["structure search with the learned potential PET-MAD and D3 (126 atoms): 687 s on 16 vCPUs (AMD EPYC).", "r²SCAN+rVV10 potentials and edges of a bulk crystal in our DFT code, 2 runs (12 to 16 atoms): 5 to 6 s each on 16 vCPUs (AMD EPYC).", "HSE06 band edges of a bulk crystal in our DFT code, 2 runs (12 to 16 atoms): 7 to 11 s each on 16 vCPUs (AMD EPYC).", "r²SCAN+rVV10 relaxation of a slab in our DFT code, 7 runs (30 to 126 atoms): 33 to 436 s each on 16 vCPUs (AMD EPYC, Intel Xeon).", "r²SCAN+rVV10 single point of a slab in our DFT code, 7 runs (30 to 126 atoms): 15 to 165 s each on 16 vCPUs (Intel Xeon).", "HSE06 band edges of PbBr₂, at listed points and over the zone, in our DFT code (12 atoms): 16 s on 16 vCPUs (AMD EPYC).", "HSE06 band edges of PbBr₂ over the zone, without and with spin–orbit coupling, each started from r²SCAN, in our DFT code (12 atoms): 86 s on 16 vCPUs (Intel Xeon).", "HSE06 band edges of BeSiN₂, at listed points and over the zone, in our DFT code (16 atoms): 13 s on 16 vCPUs (AMD EPYC)."]}